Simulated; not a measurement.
{"series": "The size of Co on a site of Zn in crystals with a gap, at the charge 0", "what_changes": "the host", "about": "These values are gathered from the members' own records, and the series may have further members that aren't given here. A pair of members is compared in the methods that have both. The methods disagree on it if two put it in opposite orders, each by more than any stated margin, and it's otherwise too close to tell if one is within that margin. Signs are counted likewise. A percentage is null where the mean size is within the margin. Agreement between methods doesn't show that they're right.", "quantities": [{"quantity": "the relaxation volume, in Å³", "methods_and_checks": ["Plane-wave PAW DFT, from supercells' stresses, with each method on its own lattice. Against measurements, and as a share of their mean size, HSE06 missed the volumes of 12 dopants in Si, Ge, GaAs and diamond by 20% on average, the pressure shifts of 16 levels in Si, Ge, GaAs and InP by 19%, and the traceless dipoles of 6 defects in Si and diamond by 26%, with every clear sign right. Most of those levels' shifts are largely the band's own. No other host was checked, and so no oxide or nitride."], "members": [{"member": "wurtzite ZnO", "HSE06": 0.2, "DD-r²SCAN": 0.5, "r²SCAN": 0.0}, {"member": "zinc-blende ZnS", "HSE06": -0.9, "DD-r²SCAN": -0.5, "r²SCAN": -2.1}, {"member": "zinc-blende ZnSe", "HSE06": -1.0, "DD-r²SCAN": -0.7, "r²SCAN": -2.2}, {"member": "zinc-blende ZnTe", "HSE06": -1.5, "DD-r²SCAN": -1.6, "r²SCAN": -3.8}], "agreement": {"margin": 0.7, "all methods": {"on_each_member's_sign": {"agree": 1, "disagree": 0, "too_close_to_tell": 3}, "on_each_pair's_order": {"agree": 3, "disagree": 0, "too_close_to_tell": 3}}, "DD-r²SCAN against HSE06": {"on_each_member's_sign": {"agree": 1, "disagree": 0, "too_close_to_tell": 3}, "on_each_pair's_order": {"agree": 3, "disagree": 0, "too_close_to_tell": 3}, "mean_difference": 0.225, "mean_absolute_difference_as_percent_of_the_mean_size": 30.6, "mean_absolute_difference_in_changes_between_members_as_percent_of_their_mean_size": 28.8}, "r²SCAN against HSE06": {"on_each_member's_sign": {"agree": 3, "disagree": 0, "too_close_to_tell": 1}, "on_each_pair's_order": {"agree": 3, "disagree": 0, "too_close_to_tell": 3}, "mean_difference": -1.23, "mean_absolute_difference_as_percent_of_the_mean_size": 136.1, "mean_absolute_difference_in_changes_between_members_as_percent_of_their_mean_size": 121.2}}}]}